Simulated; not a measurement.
{"series": "Wet etching by HF₂⁻, with 3 further water molecules: Ge–GeH₃, with OH or F on the centre", "what_changes": "the number of F groups on the centre", "about": "These values are gathered from the members' own records, and the series may have further members that aren't given here. A pair of members is compared in the methods that have both. The methods disagree on it if two put it in opposite orders, each by more than any stated margin, and it's otherwise too close to tell if one is within that margin. Signs are counted likewise. A percentage is null where the mean size is within the margin. Agreement between methods doesn't show that they're right.", "quantities": [{"quantity": "the free-energy barrier at 25 °C, in kJ/mol, as the largest rise from the separate reactants, their complex or an intermediate", "methods_and_checks": ["Each cluster is a free molecule, whose name gives the bond that breaks after a dash, or as atoms 1 and 2 of its SMILES, and one step's rate isn't a film's etch rate. The functionals' values are def2-TZVPD single points by PySCF 2.15.1, in SMD water unless another continuum is named, on B3LYP-D4's structures, which a learned potential proposed, and with B3LYP-D4's vibrations. Any CCSD(T) is Psi4 1.11's DLPNO, with MP2's correction to the basis limit and ωB97M-V's solvation. The separate reactants are the cluster alone, and the etchant with its waters, each at 1 mol/L but for water, which is pure. Every method's barrier is along the path whose top is the lowest found by ωB97M-V, though it may start from a minimum beside that path, and every method's highest free energy is on that same path, which needn't be the lowest by the other methods. These calculations missed their check against measurements. ωB97M-V's barriers are 13 kJ/mol (17%) off on average for molecules in water, and order 49 of 53 clearly different pairs rightly, but its differences are about as far off as the measured ones are large. Against films' etch rates it's 27 kJ/mol (30%) off for Si, Ge and their compounds, and 44 (54%) too low for metals' oxides. It orders only 24 of 35 clear pairs of films rightly, and wrongly makes nitride faster than silica in dilute HF, and Ge slower than Si in H₂O₂."], "members": [{"member": "Ge(OH)₃–GeH₃", "note": "Associative.", "ωB97M-V": 145.2, "PBE0-D3(BJ)": 141.9, "r²SCAN-D4": 131.3, "LC-ωPBE-D3(BJ)": 166.6, "ωB97M-V in C-PCM": 127.0}, {"member": "Ge(OH)₂F–GeH₃", "note": "Associative. Its record lists a doubt.", "ωB97M-V": 142.2, "PBE0-D3(BJ)": 147.3, "r²SCAN-D4": 124.7, "LC-ωPBE-D3(BJ)": 165.3, "ωB97M-V in C-PCM": 126.2}, {"member": "Ge(OH)F₂–GeH₃", "note": "Associative. Its record lists a doubt.", "ωB97M-V": 144.0, "PBE0-D3(BJ)": 146.6, "r²SCAN-D4": 125.5, "LC-ωPBE-D3(BJ)": 168.2, "ωB97M-V in C-PCM": 133.7}, {"member": "GeF₃–GeH₃", "note": "Associative. Its record lists a doubt.", "ωB97M-V": 138.8, "PBE0-D3(BJ)": 140.5, "r²SCAN-D4": 117.1, "LC-ωPBE-D3(BJ)": 156.6, "ωB97M-V in C-PCM": 127.0}], "agreement": {"margin": 4.0, "all methods": {"on_each_member's_sign": {"agree": 4, "disagree": 0}, "on_each_pair's_order": {"agree": 1, "disagree": 2, "too_close_to_tell": 3}}, "PBE0-D3(BJ) against ωB97M-V": {"on_each_member's_sign": {"agree": 4, "disagree": 0}, "on_each_pair's_order": {"agree": 1, "disagree": 0, "too_close_to_tell": 5}, "mean_difference": 1.53, "mean_absolute_difference_as_percent_of_the_mean_size": 2.2, "mean_absolute_difference_in_changes_between_members_as_percent_of_their_mean_size": null}, "r²SCAN-D4 against ωB97M-V": {"on_each_member's_sign": {"agree": 4, "disagree": 0}, "on_each_pair's_order": {"agree": 2, "disagree": 0, "too_close_to_tell": 4}, "mean_difference": -17.9, "mean_absolute_difference_as_percent_of_the_mean_size": 12.6, "mean_absolute_difference_in_changes_between_members_as_percent_of_their_mean_size": null}, "LC-ωPBE-D3(BJ) against ωB97M-V": {"on_each_member's_sign": {"agree": 4, "disagree": 0}, "on_each_pair's_order": {"agree": 2, "disagree": 0, "too_close_to_tell": 4}, "mean_difference": 21.6, "mean_absolute_difference_as_percent_of_the_mean_size": 15.2, "mean_absolute_difference_in_changes_between_members_as_percent_of_their_mean_size": null}, "ωB97M-V in C-PCM against ωB97M-V": {"on_each_member's_sign": {"agree": 4, "disagree": 0}, "on_each_pair's_order": {"agree": 1, "disagree": 0, "too_close_to_tell": 5}, "mean_difference": -14.1, "mean_absolute_difference_as_percent_of_the_mean_size": 9.9, "mean_absolute_difference_in_changes_between_members_as_percent_of_their_mean_size": null}}}, {"quantity": "the path's highest free energy above the separate reactants at 25 °C, in kJ/mol", "methods_and_checks": ["Each cluster is a free molecule, whose name gives the bond that breaks after a dash, or as atoms 1 and 2 of its SMILES, and one step's rate isn't a film's etch rate. The functionals' values are def2-TZVPD single points by PySCF 2.15.1, in SMD water unless another continuum is named, on B3LYP-D4's structures, which a learned potential proposed, and with B3LYP-D4's vibrations. Any CCSD(T) is Psi4 1.11's DLPNO, with MP2's correction to the basis limit and ωB97M-V's solvation. The separate reactants are the cluster alone, and the etchant with its waters, each at 1 mol/L but for water, which is pure. Every method's barrier is along the path whose top is the lowest found by ωB97M-V, though it may start from a minimum beside that path, and every method's highest free energy is on that same path, which needn't be the lowest by the other methods. These calculations missed their check against measurements. ωB97M-V's barriers are 13 kJ/mol (17%) off on average for molecules in water, and order 49 of 53 clearly different pairs rightly, but its differences are about as far off as the measured ones are large. Against films' etch rates it's 27 kJ/mol (30%) off for Si, Ge and their compounds, and 44 (54%) too low for metals' oxides. It orders only 24 of 35 clear pairs of films rightly, and wrongly makes nitride faster than silica in dilute HF, and Ge slower than Si in H₂O₂."], "members": [{"member": "Ge(OH)₃–GeH₃", "ωB97M-V": 145.2, "PBE0-D3(BJ)": 141.9, "r²SCAN-D4": 131.3, "LC-ωPBE-D3(BJ)": 166.6, "ωB97M-V in C-PCM": 127.0}, {"member": "Ge(OH)₂F–GeH₃", "ωB97M-V": 142.2, "PBE0-D3(BJ)": 147.3, "r²SCAN-D4": 124.7, "LC-ωPBE-D3(BJ)": 165.3, "ωB97M-V in C-PCM": 126.2}, {"member": "Ge(OH)F₂–GeH₃", "ωB97M-V": 144.0, "PBE0-D3(BJ)": 146.6, "r²SCAN-D4": 125.5, "LC-ωPBE-D3(BJ)": 168.2, "ωB97M-V in C-PCM": 133.7}, {"member": "GeF₃–GeH₃", "ωB97M-V": 138.8, "PBE0-D3(BJ)": 140.5, "r²SCAN-D4": 113.6, "LC-ωPBE-D3(BJ)": 156.6, "ωB97M-V in C-PCM": 121.8}], "agreement": {"margin": 4.0, "all methods": {"on_each_member's_sign": {"agree": 4, "disagree": 0}, "on_each_pair's_order": {"agree": 1, "disagree": 2, "too_close_to_tell": 3}}, "PBE0-D3(BJ) against ωB97M-V": {"on_each_member's_sign": {"agree": 4, "disagree": 0}, "on_each_pair's_order": {"agree": 1, "disagree": 0, "too_close_to_tell": 5}, "mean_difference": 1.53, "mean_absolute_difference_as_percent_of_the_mean_size": 2.2, "mean_absolute_difference_in_changes_between_members_as_percent_of_their_mean_size": null}, "r²SCAN-D4 against ωB97M-V": {"on_each_member's_sign": {"agree": 4, "disagree": 0}, "on_each_pair's_order": {"agree": 2, "disagree": 0, "too_close_to_tell": 4}, "mean_difference": -18.8, "mean_absolute_difference_as_percent_of_the_mean_size": 13.2, "mean_absolute_difference_in_changes_between_members_as_percent_of_their_mean_size": null}, "LC-ωPBE-D3(BJ) against ωB97M-V": {"on_each_member's_sign": {"agree": 4, "disagree": 0}, "on_each_pair's_order": {"agree": 2, "disagree": 0, "too_close_to_tell": 4}, "mean_difference": 21.6, "mean_absolute_difference_as_percent_of_the_mean_size": 15.2, "mean_absolute_difference_in_changes_between_members_as_percent_of_their_mean_size": null}, "ωB97M-V in C-PCM against ωB97M-V": {"on_each_member's_sign": {"agree": 4, "disagree": 0}, "on_each_pair's_order": {"agree": 2, "disagree": 0, "too_close_to_tell": 4}, "mean_difference": -15.4, "mean_absolute_difference_as_percent_of_the_mean_size": 10.8, "mean_absolute_difference_in_changes_between_members_as_percent_of_their_mean_size": null}}}]}